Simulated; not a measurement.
{"formula": "Al2B12H12", "space_group": "Fm-3", "property": "effective masses", "method": {"name": "r²SCAN without spin–orbit coupling or phonons, as the bare bands' conductivity masses, averaged over each edge's carriers at 300 K", "program": "The DFT code and BoltzTraP2 26.3.1", "known_error": "We have no test on crystals of molecules, whose masses depend strongly on the functional, and whose real carriers often hop as small polarons."}, "notes": ["The distance to the next band is the least at one k-point, among the states within 0.1 eV of the edge.", "The remaining notes are on the crystal's structure and ground state.", "In a crystal of molecules, the gap in r²SCAN was typically 35 to 45% narrower than by G₀W₀ in our tests."], "structure": {"cell": {"a": 10.459}, "sites": [["Al", "8c", 0.25, 0.25, 0.25], ["B", "48h", 0, 0.0842, 0.1376], ["H", "48h", 0, 0.1427, 0.2364]], "relaxed_in": "r²SCAN", "starting_structure": "a guess, made by putting other elements into another crystal's structure, and relaxing or resizing it with learned potentials"}, "values": {"electron_mass_mₑ": 0.91, "electron_density_of_states_mass_mₑ": 2.6, "effective_density_of_conduction_states_at_300_K_per_cm3": 1e+20, "conduction_bottom_at": "X", "distance_to_the_next_conduction_band_eV": 0.07, "hole_mass_mₑ": 0.83, "hole_density_of_states_mass_mₑ": 0.82, "effective_density_of_valence_states_at_300_K_per_cm3": 1.9e+19, "valence_top_at": "Γ", "distance_to_the_next_valence_band_eV": 0.56}, "ground_state": {"method": "r²SCAN", "program": "dft", "energy_above_hull_meV_per_atom": 59, "magnetic_order": "none"}, "run_times": {"this_property": ["r²SCAN single point with band energies (26 atoms, 3×3×3 k-mesh, bands at 18 k-points): 11 s on 4 vCPUs (Intel Xeon).", "r²SCAN single point with band energies, 5 runs (26 atoms, 3×3×3 k-mesh): from 6 s (bands at 48 k-points) to 17 s (bands at 253 k-points) on 16 vCPUs (Intel Xeon), summing to 50 s.", "BoltzTraP2, band interpolation and Boltzmann transport (26 atoms, 3 bands, 399 irreducible k-points): 8 s on 4 vCPUs (AMD EPYC).", "Together these used 15 vCPU-minutes."]}}